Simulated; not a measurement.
{"film": "amorphous In–Ga–Zn oxide (In:Ga:Zn = 5:1:3)", "defect": "one F in place of an O", "series": "F atoms in place of O in amorphous In–Ga–Zn oxide (In:Ga:Zn = 5:1:3), from site to site", "method": "Plane-wave PAW DFT in our DFT code, at the one k-point (¼, ¼, ¼) and at the film's own fixed lattice. r²SCAN found the structures, with the middle of a smooth cutoff at 330 eV in the searches and then at 540 eV. HSE06, DD-PBE0 and HISS are single points at those structures, at 510 eV. DD-PBE0 has 1/ε∞ = 0.255 of exact exchange, by the film's calculated ε∞, and HISS is a double range-separated hybrid. An even number of electrons was relaxed without spin, and then tested for a lower magnetic state in r²SCAN, but not in the hybrids. \"HSE06, relaxed\" is no single point, but has each structure converged again in HSE06. At each charge DFT relaxed starting structures about the site. Where a first round of those gave a form of the wanted sort, with an even number of electrons, a learned potential proposed more. The lowest form of that sort was taken, which needn't be the lowest in the cell. Where hops were searched, it then settled, step by step, into any lower minimum that it reaches with its charge kept, either over less than 0.2 eV or, if that minimum is no hop away, by a way no higher than its lowest hop. The film wasn't annealed about it. At +1 it's the ion F⁻ at the chosen O's site, or within 2.5 Å of it. At −1, r²SCAN searched for a form that traps two further electrons on metals, of which one lies within 4.2 Å of that site or of the ion. Where there is none, or the level (+1/−1) lies over the conduction edge, it's a shallow donor as far as this search shows, and any such trap is at most metastable. Its starts had the ion at or beside its site, so that form and level are for an ion that has had no time to diffuse away. Parting into a neutral vacancy and a distant ion is often lower, and is estimated apart, where both were calculated. That adds the vacancy's formation energy to that of the added ion that is its cell's lowest in r²SCAN, with no interaction or barrier. Charge 0 wasn't searched, since all three traps of one electron that we tested gave it to the band in a larger cell. A hop moves the defect by over 1.5 Å, or changes which anions are bonded to each other. It keeps its charge all the way, and in r²SCAN has a barrier back of at least 0.15 eV. Ways on which the charge leaves for a band weren't aimed at, and don't count. A move of under 2.5 Å counts only if the ion both loses a metal and gains one. Changing places with an O was hardly searched. A hop may only cross the void that it's in, and leaving that can take several times as much, so the lowest doesn't show how mobile it is. Its hops were aimed at places between the film's atoms. Most leave its own site vacant, though an O may move in. Those by way of a second vacancy, which may be far lower, weren't searched. A hop's barrier is r²SCAN's highest saddle over the start, with no zero-point energy or correction for images. Where it has several, those within 0.1 eV of that one were tested too, and some lower ones, as where its prefactor is large. Its rate adds the waiting time over any of them that lengthens the wait by a quarter or more in some method. An untested one may still be the slowest. A rate is along that one way, and counts no time in any minimum but the start. A hop's end may fall further. A single hop may be undone, so these aren't the activation energies of diffusion. Climbing-image nudged elastic bands (NEBs) ran towards the likeliest neighbouring minima. A saddle was sought at each hump, and any that converged was relaxed down both sides, until saddles, or NEBs with no hump, joined the two ends, or a few rounds had run. The lowest hops found are given, with each sort of end in turn. Rates are from harmonic transition-state theory with quantum modes and no thermal expansion, times Skodje and Truhlar's tunnelling factor for a parabolic barrier. A prefactor is one saddle's rate divided by exp(−barrier/kT), so it includes the zero-point energy, which the barrier leaves out. Every method's rate has r²SCAN's prefactor, in which any other mode within 15 cm⁻¹ of zero counts as 15. The modes are the whole cell's, at the lower cutoff. Structures and charges are r²SCAN's. A way that was still unjoined after a few rounds of NEBs was dropped, unless those put it under every joined hop, in which case more were run. In, Ga and Zn count as bonded to O, F or N within 2.65, 2.35 and 2.5 Å, and to Cl within 0.35 more. Two anions are bonded within 2.1 Å, or 2.3 with Cl. A metal's count of O leaves out an added O₂. Its bond to O is broken or made if it passes that length by 0.15 Å on both sides.", "film's_making": "The film is modelled by 6 cubic, periodic and stoichiometric cells of 168 atoms, with no surface and no hydrogen of their own. A learned potential cooled each from a melt, at 10 K/ps from 1,900 to 700 K, at no pressure. 2 more of this film's cells were dropped for beginning to crystallise. r²SCAN relaxed the cells to zero pressure, though a cube keeps a shear stress of about 1 GPa, and aged them: it put a vacancy (neutral, and +2) or a proton at each O, or a hydride beside each metal atom, relaxed, undid that and relaxed again, and kept any form that was over 0.04 eV lower with no O–O or metal–metal bond. A wider search can still find lower ones. A sputtered or ALD film isn't made so, and its structure may differ.", "known_errors": "At 14 sites of seven such defects in two compositions, r²SCAN's search was repeated with about twice the starts and paths. Two, of F and Cl in an O's place, found lower starts and hadn't ended. Of the others' 14 lowest barriers, eight stayed within 0.05 eV, and six fell, by 3 to 23%, so a lower hop is often missed. Converged again in cells four times as large, in r²SCAN at the lower cutoff, 13 barriers moved by 0.06 eV (root mean square; 4% of their mean), and one of them by about 20%. Another, which moves 26 atoms, didn't converge there. At the same structures, 94 r²SCAN barriers, none of them O₂'s, differed in VASP by 0.05 eV (root mean square; 4% of their mean), and the oxide ion's by 9%. Against the RPA at the same structures, 131 barriers of F, Cl, N₂ and the oxide ion differed by 8% in r²SCAN, 4% in HSE06, 5% in DD-PBE0 and 14% in HISS (root mean squares, over their mean of 1.3 eV). These defects' prefactors weren't tested, and nor was the harmonic approximation.", "lab_check": "We know of no measured barrier or rate that is surely this defect's, so these values are unchecked.", "cell": {"atoms": "In40 Ga8 Zn24 O96", "side_Å": 13.02, "film's_density_g/cm³": 6.31}, "site": "cell 4, site 110 (In3Zn), an O that was chosen at random, apart from its cell's others", "charges": [{"charge": "+1", "start": {"it_is": "a fluoride ion", "its_anions": [{"atom": "F", "its_metals_(and_how_many_O_each_has)": "In at 2.17 Å (4 O), In at 2.21 Å (4 O), In at 2.52 Å (5 O)", "Bader_charge_e": -0.81}]}, "search": "18 relaxations at neighbouring places, 15 NEBs and 14 saddles, some of which may be the same", "hops": [{"hop": "F moves to another place", "its_move_Å": 4.79, "its_metals": {"kept": "none", "lost": "In3", "gained": "In2Zn2"}, "from_its_site_at_the_start_and_the_end_Å": [0.1, 4.7], "an_O_ends_within_1_Å_of_where_it_was": false, "saddles_on_the_way": 1, "film's_change": {"furthest_move": "F by 4.79 Å", "move_over_0.5_Å": "1 F, 5 O, 1 Zn and 2 In", "bonds_broken": "4 In–O and 2 Zn–O", "bonds_made": "4 In–O and 1 Zn–O"}, "saddle": {"its_unstable_mode_moves_most": "F", "its_anions": [{"atom": "F", "its_metals_(and_how_many_O_each_has)": "In at 2.10 Å (5 O), Zn at 2.23 Å (4 O)", "Bader_charge_e": -0.8}], "atoms_within_3.5_Å_of_the_moving_F_xyz": "F 0.00 0.00 0.00; In -0.65 -1.82 0.81; Zn -1.90 1.13 -0.27; O -2.42 -0.45 0.78; O 2.31 0.97 0.79; O -0.76 2.06 -1.48; In 1.11 2.40 -0.43; O 1.39 -2.27 1.03; Zn 2.15 -0.68 1.91; O -0.01 -2.95 -1.18; O 2.76 -0.75 -1.47; O -2.03 2.46 1.41", "imaginary_wavenumber_cm⁻¹": 58}, "end": {"it_is": "a fluoride ion", "its_anions": [{"atom": "F", "its_metals_(and_how_many_O_each_has)": "In at 2.23 Å (5 O), Zn at 2.27 Å (4 O), In at 2.37 Å (5 O), Zn at 2.44 Å (4 O)", "Bader_charge_e": -0.81}]}, "end_over_the_start_eV": {"r²SCAN": 1.38, "HSE06": 1.54, "DD-PBE0": 1.55, "HISS": 1.78}, "barrier_eV": {"r²SCAN": 1.85, "HSE06": 2.04, "DD-PBE0": 2.05, "HISS": 2.34, "HSE06, relaxed": 2.03}, "barrier's_range_across_methods": {"eV": 0.49, "percent_of_their_mean": 24}, "zero-point_change_eV": -0.06, "rates": {"100 °C": {"prefactor_THz": 100.0, "log10_of_the_rate_per_second": {"r²SCAN": -10.9, "HSE06": -13.5, "DD-PBE0": -13.7, "HISS": -17.6, "HSE06, relaxed": -13.4}, "range_in_decades": 6.7}, "250 °C": {"prefactor_THz": 83.0, "log10_of_the_rate_per_second": {"r²SCAN": -3.9, "HSE06": -5.7, "DD-PBE0": -5.8, "HISS": -8.6, "HSE06, relaxed": -5.6}, "range_in_decades": 4.8}, "400 °C": {"prefactor_THz": 76.0, "log10_of_the_rate_per_second": {"r²SCAN": 0.1, "HSE06": -1.4, "DD-PBE0": -1.5, "HISS": -3.6, "HSE06, relaxed": -1.3}, "range_in_decades": 3.7}}, "notes": ["At the end, relaxing in HSE06 led to another structure, with a move of 0.8 Å, so that has no value."]}], "barriers_of_the_other_hops_that_were_found,_in_r²SCAN_at_the_lower_cutoff_eV": [2.25, 2.67, 3.17, 3.33, 3.5], "notes": ["r²SCAN's search also met a minimum 0.26 eV under the start, with the defect 3.1 Å away and 3 of the atoms moved by over 0.5 Å."]}], "note_on_the_runs": "A run of rough relaxations has up to four, with the time of all and the steps of the longest.", "run_times": ["rough r²SCAN relaxations of a search, in our DFT code, 5 runs (168 atoms): 265 to 1,534 s each on 4 vCPUs (AMD EPYC, Intel Xeon).", "rough r²SCAN bands, with their saddles and descents, in our DFT code, 16 runs (168 atoms): 176 to 9,193 s each on 4 vCPUs (AMD EPYC, Intel Xeon).", "r²SCAN saddle search and single point, in our DFT code (168 atoms): 217 s on 8 vCPUs (AMD EPYC).", "single points in HSE06, DD-PBE0, HISS, with the search for lower states, in our DFT code, 2 runs (168 atoms): 54 to 55 s each on one H100.", "HSE06 saddle search and single point, in our DFT code (168 atoms): 34 s on one H100.", "r²SCAN relaxation and single point, in our DFT code (168 atoms): 181 s on 8 vCPUs (AMD EPYC).", "HSE06 relaxation and single point, in our DFT code (168 atoms): 28 s on one H100.", "the whole cell's rough r²SCAN force constants, by finite differences, in our DFT code, 2 runs (168 atoms): 220 to 266 s each on one H100."]}